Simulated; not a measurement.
{"material": "P6₃/mmc Ru(0001) on R-3m Sr₃P₂O₈(0001)", "family": "metals on semiconductors and insulators", "design": {"substrate": "Sr3P2O8", "film": "Ru", "fit": 1}, "method": "One abrupt interface between two stoichiometric slabs in vacuum, at 0 K, with the film strained to the substrate. Indices are on the axes of each space group's standard setting. Each crystal was relaxed beforehand in r²SCAN+rVV10 in VASP. The learned potential PET-MAD ranked its faces and endings, and with D3 chose the arrangement, and but for magnetic metals and some other magnets set the film's thinning and inner displacements and each slab's far face, which DFT holds as they are. r²SCAN+rVV10 in our DFT code (PAW, 480 eV, dipole correction) relaxed up to 6 Å on each side of the interface, and the same atoms of each slab alone, for up to three pairs of endings. The values are those of the pair with the highest work of separation less the cost of its two cuts, which is the potential's less what the bare slabs gain in DFT. Band edges are those of the unstrained bulk crystals in HSE06, plus any spin–orbit shift from r²SCAN in VASP, lined up by the atoms' potentials in each slab's middle, and followed to the interface along any field there.", "check_against_measurements": {"summary": "The barriers were compared with published measurements on 249 pairs, whatever face was measured and with a pair's two barriers related by its measured gap, and were 0.45 eV off for electrons and 0.53 for holes (root mean square), with the largest misses on wide gaps. Their differences between two substrates under one metal beat predicting none, though for electrons only narrowly without the gaps of over 5 eV, but those between two metals on one substrate didn't: they were 0.44 eV off against 0.38, though 70% of those measured at 0.2 eV or more had the right sign. The works were compared with those of 62 pairs, mostly from liquid drops on ceramics or glass and then raised by 28% (the median by which the solid metals' calculated surface energies exceed their liquids' measured surface tensions), and were 0.76 J/m² too high on average, most of all on nitrides, SiC and diamond, and their differences were worse than predicting none (1.04 against 0.54 J/m²). The dipole is unchecked. Where two metals' barriers were calculated to differ by 0.65 eV or more, the measured difference was typically a third of that, so a ranking of metals is the calculation's, and may not hold in real contacts. The 25 electron barriers that were calculated at 0.6 eV or less, with 1.5 eV or more for holes, were 0.5 eV too low on average. About a fifth of the library was added after this comparison: most of its magnets, ordered alloys and semimetals, every crystal of over 24 atoms, and those with Pr, Nd or a noble gas. Eleven electron barriers with those metals, seven of them Cr's, were then 0.77 eV off, or 0.43 without Cr on BN, which was 2.2 eV too low. Three more were stopped unfinished.", "properties": {"electron barrier": {"bar": "missed, with an error in a change of substrate of 0.63 eV, against a bar of 0.40 and 1.31 for predicting no change", "least_change_taken_as_resolved": "0.65 eV"}, "hole barrier": {"bar": "missed, with an error in a change of substrate of 0.80 eV, against a bar of 0.40 and 1.71 for predicting no change", "least_change_taken_as_resolved": "0.8 eV"}}, "failed": {"a barrier's change between two metals on one substrate": "an error of 0.44 eV, against a bar of 0.40 and 0.38 for predicting no change", "work of separation": "an error in a change of 1.04 J/m², against a bar of 0.45 and 0.54 for predicting no change"}}, "known_limit": "Against measurements of liquid metals on crystals with a gap, this method's works of separation did worse than predicting no change. They are those of ideal, clean faces, and can be many times the measured ones, above all on diamond, SiC and nitrides. Our DFT code often warns that a k-mesh, which is shifted off Γ, lacks the crystal's symmetry. For 107 bulk crystals with that warning, the HSE06 gaps were within 0.1 eV of VASP's. Its effect on the slabs is untested.", "warnings": ["Nothing tests how far the two crystals would react in time, or whether this interface could be grown. Other faces, endings or oxygen contents can give very different values."], "substrate": {"formula": "Sr3P2O8", "space_group": "R-3m", "lattice_lengths_A": [5.363, 5.363, 19.742], "face": "(0001)", "cells_in_the_ending": 1, "outer_planes_before_relaxing": "Sr, O₃ at 0.5 Å, P at 1.1 Å, SrO₂ at 2.5 Å", "on_the_relaxed_bare_face": "each element's outermost atom lies at a depth of 0.0 Å for Sr, 0.3 Å for O and 0.9 Å for P", "hse06_gap_eV": 7.53, "r2scan_rvv10_gap_without_spin_orbit_coupling_eV": 6.48, "spin_orbit_coupling_included": true, "bare_ionisation_energy_eV": 5.41, "bare_electron_affinity_eV": -2.12}, "film": {"formula": "Ru", "space_group": "P6_3/mmc", "lattice_lengths_A": [2.699, 2.699, 4.267], "face": "(0001)", "cells_in_the_ending": 1, "outer_planes_before_relaxing": "Ru, Ru at 2.1 Å", "note": "The lattice lengths are the unstrained crystal's, and the bare levels the strained film's.", "bare_work_function_eV": 5.16}, "fit": "4 cells of Ru(0001) on 1 of Sr₃P₂O₈(0001), with [1-210] along [1-210], in 24.9 Å² and 63 atoms; the film is strained by −0.7% and −0.7% in the plane and +0.5% along its normal", "values": {"electron_barrier_eV": 4.48, "hole_barrier_eV": 3.06, "work_of_separation_J_per_m2": 0.63, "shortest_distance_across_A": 2.86, "interface_dipole_eV": 2.81}, "standard_errors": {}, "definitions": {"electron_barrier_eV": "The substrate's conduction edge less the Fermi level.", "hole_barrier_eV": "The Fermi level less the substrate's valence edge.", "work_of_separation_J_per_m2": "The energy to part the interface into two relaxed slabs, with the film still strained.", "shortest_distance_across_A": "The shortest distance between an atom of the substrate and one of the film.", "interface_dipole_eV": "How far joining raises the film's levels against the substrate's, from where a common vacuum level puts them."}, "search": ["the learned potential PET-MAD, with D3's dispersion, relaxed 32 placings, and has a work of separation of 0.67 J/m² for this one", "Sr₃P₂O₈ ends, before relaxing and in one cell of its face, in Sr, O₃ at 0.5 Å, P at 1.1 Å, SrO₂ at 2.5 Å", "Ru ends, before relaxing and in one cell of its face, in Ru, Ru at 2.1 Å"], "other_endings": [], "bonding": "shortest distance across 2.86 Å (Ru–O, the film's atom first); contacts within 1.17 times their covalent radii and 0.7 Å of both atoms' shortest: Ru–Sr 4.0 per nm² at 2.87 Å", "structure": {"cell_A": [[5.363, 0.0, 0.0], [-2.682, 4.645, 0.0], [0.0, 0.0, 44.8]], "symbols": "Sr O O O P O Sr O P O O O Sr Sr O O O P O Sr O P O O O Sr Sr O O O P O Sr O P O O O Sr Ru Ru Ru Ru Ru Ru Ru Ru Ru Ru Ru Ru Ru Ru Ru Ru Ru Ru Ru Ru Ru Ru Ru Ru", "substrate_atoms": 39, "positions_from_the_learned_potential_A": [[-2.68, 4.64, 6.84], [3.94, 2.27, 7.21], [1.43, 2.28, 7.21], [2.67, 0.1, 7.2], [2.68, 1.55, 7.75], [2.68, 4.64, 9.15], [0.0, 3.1, 9.15], [2.68, 1.54, 9.29], [2.68, 4.64, 10.68], [1.42, 3.92, 11.19], [-1.42, 3.91, 11.19], [0.0, 1.46, 11.19], [2.68, 1.55, 11.71], [-0.0, 3.1, 13.27], [1.26, 0.73, 13.81], [4.11, 0.73, 13.81], [2.68, 3.19, 13.81], [2.68, 4.64, 14.33], [0.0, 3.1, 15.7], [2.68, 1.55, 15.78], [2.68, 4.64, 15.86], [0.0, 3.1, 17.23], [-1.26, 2.37, 17.75], [1.26, 2.37, 17.75], [-0.0, 4.55, 17.75], [-2.68, 4.64, 18.29], [2.68, 1.55, 19.85], [1.26, 3.83, 20.42], [-1.27, 3.83, 20.38], [0.0, 1.64, 20.3], [-0.01, 3.08, 20.87], [2.62, 1.37, 22.34], [0.04, 0.14, 22.41], [-0.04, 2.96, 22.39], [2.68, 1.57, 23.87], [1.44, 0.9, 24.51], [3.94, 0.89, 24.43], [2.69, 3.06, 24.24], [0.01, 3.16, 24.7], [1.34, 2.42, 37.96], [1.34, 0.88, 35.9], [1.34, 2.42, 33.74], [1.34, 0.87, 31.62], [1.36, 2.41, 29.48], [1.35, 0.87, 27.35], [0.0, 0.1, 37.96], [2.68, 3.2, 35.9], [0.0, 0.1, 33.74], [2.68, 3.2, 31.62], [0.0, 0.11, 29.43], [2.68, 3.19, 27.38], [-1.34, 2.42, 37.96], [4.02, 0.88, 35.9], [-1.34, 2.42, 33.74], [4.03, 0.87, 31.62], [-1.36, 2.41, 29.48], [4.02, 0.87, 27.36], [2.68, 0.1, 37.96], [0.0, 3.2, 35.9], [2.68, 0.1, 33.74], [0.0, 3.2, 31.62], [2.68, 0.13, 29.47], [0.0, 3.19, 27.51]], "relaxed_positions_A": [[-2.68, 4.64, 6.84], [3.94, 2.27, 7.21], [1.43, 2.28, 7.21], [2.67, 0.1, 7.2], [2.68, 1.55, 7.75], [2.68, 4.64, 9.15], [0.0, 3.1, 9.15], [2.68, 1.54, 9.29], [2.68, 4.64, 10.68], [1.42, 3.92, 11.19], [-1.42, 3.91, 11.19], [0.0, 1.46, 11.19], [2.68, 1.55, 11.71], [0.0, 3.1, 13.27], [1.26, 0.73, 13.81], [4.11, 0.73, 13.81], [2.68, 3.19, 13.81], [2.68, 4.64, 14.33], [0.0, 3.1, 15.7], [2.68, 1.55, 15.78], [2.68, 4.64, 15.86], [0.0, 3.1, 17.23], [-1.26, 2.37, 17.75], [1.26, 2.37, 17.75], [0.0, 4.55, 17.75], [-2.68, 4.64, 18.29], [2.68, 1.55, 19.85], [1.26, 3.83, 20.41], [-1.27, 3.83, 20.37], [0.0, 1.64, 20.29], [-0.01, 3.08, 20.86], [2.61, 1.38, 22.35], [0.04, 0.14, 22.42], [-0.05, 2.96, 22.38], [2.68, 1.57, 23.88], [1.44, 0.9, 24.52], [3.95, 0.89, 24.43], [2.69, 3.06, 24.26], [0.01, 3.16, 24.68], [1.35, 2.43, 37.98], [1.34, 0.88, 35.92], [1.35, 2.43, 33.76], [1.34, 0.87, 31.63], [1.36, 2.41, 29.5], [1.36, 0.88, 27.38], [0.01, 0.11, 37.98], [2.68, 3.2, 35.92], [0.0, 0.1, 33.76], [2.69, 3.21, 31.64], [0.0, 0.11, 29.45], [2.69, 3.19, 27.42], [-1.34, 2.43, 37.98], [4.03, 0.88, 35.92], [-1.34, 2.43, 33.76], [4.04, 0.87, 31.63], [-1.35, 2.42, 29.51], [4.03, 0.88, 27.41], [2.69, 0.11, 37.98], [0.0, 3.2, 35.92], [2.69, 0.1, 33.76], [0.01, 3.2, 31.62], [2.68, 0.12, 29.5], [0.01, 3.19, 27.55]], "largest_force_eV_per_A": 0.032}, "run_times": ["structure search with the learned potential PET-MAD and D3 (63 atoms): 145 s on 16 vCPUs (AMD EPYC).", "r²SCAN+rVV10 potentials and edges of a bulk crystal in our DFT code (13 atoms): 6 s on 16 vCPUs (AMD EPYC).", "HSE06 band edges of a bulk crystal in our DFT code (13 atoms): 11 s on 16 vCPUs (AMD EPYC).", "r²SCAN+rVV10 relaxation of a slab in our DFT code, 3 runs (24 to 63 atoms): 56 to 259 s each on 16 vCPUs (AMD EPYC, Intel Xeon).", "r²SCAN+rVV10 single point of a slab in our DFT code, 3 runs (24 to 63 atoms): 44 to 317 s each on 16 vCPUs (Intel Xeon)."]}